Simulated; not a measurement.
{"material": "P-3m1 MgAl₂C₂(0001) on F-43m InAs(110)", "family": "junctions of semiconductors and insulators", "design": {"substrate": "InAs", "film": "MgAl2C2", "fit": 1}, "method": "One abrupt interface between two stoichiometric slabs in vacuum, at 0 K, with the film strained to the substrate. Indices are on the axes of each space group's standard setting. Each crystal was relaxed beforehand in r²SCAN+rVV10 in VASP. The learned potential PET-MAD ranked its faces and endings, and with D3 chose the arrangement, and but for magnetic metals and some other magnets set the film's thinning and inner displacements and each slab's far face, which DFT holds as they are. r²SCAN+rVV10 in our DFT code (PAW, 480 eV, dipole correction) relaxed up to 6 Å on each side of the interface, and the same atoms of each slab alone, for up to three pairs of endings. The values are those of the pair with the highest work of separation less the cost of its two cuts, which is the potential's less what the bare slabs gain in DFT. Band edges are those of the unstrained bulk crystals in HSE06, plus any spin–orbit shift from r²SCAN in VASP, lined up by the atoms' potentials in each slab's middle, and followed to the interface along any field there.", "check_against_measurements": {"summary": "The valence offsets were compared with published measurements on 103 pairs, whatever face was measured, and the conduction offsets on 40, many of them derived from measured gaps. They were 0.91 and 0.93 eV off (root mean square). Half of the valence offsets were within 0.38 eV, but 19 missed by over 1 eV, and the worst by 3.9 eV. Sorted afterwards, those with a face that is said to be made neutral by a partly filled plane, or with a warning of a field, did no better than predicting no change, and those with a gap of over 6 eV were about 1.2 eV off. The work and the dipole are unchecked. About a fifth of the library was added after this comparison: most of its magnets, ordered alloys and semimetals, every crystal of over 24 atoms, and those with Pr, Nd or a noble gas.", "properties": {"valence offset": {"bar": "missed, with a mean error in a change of 0.92 eV, against a bar of 0.35 and 1.76 for predicting no change", "least_change_taken_as_resolved": "0.95 eV"}, "conduction offset": {"bar": "missed, with a mean error in a change of 0.70 eV, against a bar of 0.35 and 1.42 for predicting no change", "least_change_taken_as_resolved": "0.95 eV"}}}, "known_limit": "Our DFT code often warns that a k-mesh, which is shifted off Γ, lacks the crystal's symmetry. For 107 bulk crystals with that warning, the HSE06 gaps were within 0.1 eV of VASP's. Its effect on the slabs is untested.", "warnings": ["Nothing tests how far the two crystals would react in time, or whether this interface could be grown. Other faces, endings or oxygen contents can give very different values."], "caution": "Some of these results are doubtful; see the notes after them.", "substrate": {"formula": "InAs", "space_group": "F-43m", "lattice_lengths_A": [6.088, 6.088, 6.088], "face": "(110)", "cells_in_the_ending": 1, "outer_planes_before_relaxing": "InAs, InAs at 2.2 Å", "on_the_relaxed_bare_face": "each element's outermost atom lies at a depth of 0.0 Å for As and 0.7 Å for In", "hse06_gap_eV": 0.29, "r2scan_rvv10_gap_without_spin_orbit_coupling_eV": 0.12, "spin_orbit_coupling_included": true, "bare_ionisation_energy_eV": 5.13, "bare_electron_affinity_eV": 4.84}, "film": {"formula": "MgAl2C2", "space_group": "P-3m1", "lattice_lengths_A": [3.366, 3.366, 5.76], "face": "(0001)", "cells_in_the_ending": 1, "outer_planes_before_relaxing": "Al, C at 0.5 Å, Mg at 2.0 Å", "on_the_relaxed_bare_face": "each element's outermost atom lies at a depth of 0.0 Å for Al, 0.4 Å for C and 2.0 Å for Mg", "note": "The lattice lengths are the unstrained crystal's, and the bare levels the strained film's.", "hse06_gap_eV": 2.53, "r2scan_rvv10_gap_without_spin_orbit_coupling_eV": 2.13, "spin_orbit_coupling_included": false, "bare_ionisation_energy_eV": 4.28, "bare_electron_affinity_eV": 1.75}, "fit": "8 cells of MgAl₂C₂(0001) on 3 of InAs(110), with [1-100] along [001], in 78.6 Å² and 226 atoms; the film is strained by +4.4% and −4.1% in the plane and +0.2% along its normal", "values": {"valence_offset_eV": 0.05, "conduction_offset_eV": 2.29, "work_of_separation_J_per_m2": 0.72, "shortest_distance_across_A": 2.41, "interface_dipole_eV": -0.8, "alignment": "between types I and II, as the two valence edges are nearly level"}, "standard_errors": {"valence_offset_eV": 0.2, "conduction_offset_eV": 0.2, "interface_dipole_eV": 0.2}, "definitions": {"valence_offset_eV": "The film's valence edge less the substrate's.", "conduction_offset_eV": "The film's conduction edge less the substrate's.", "work_of_separation_J_per_m2": "The energy to part the interface into two relaxed slabs, with the film still strained.", "shortest_distance_across_A": "The shortest distance between an atom of the substrate and one of the film.", "interface_dipole_eV": "How far joining raises the film's levels against the substrate's, from where a common vacuum level puts them.", "standard_errors": "Rough allowances for tied endings, a field in a slab, charge in r²SCAN's bands or a semimetal's gap on the k-mesh. They aren't statistical, and leave out the method's own error."}, "search": ["the learned potential PET-MAD, with D3's dispersion, relaxed 32 placings, and has a work of separation of 0.78 J/m² for this one", "InAs ends, before relaxing and in one cell of its face, in InAs, InAs at 2.2 Å", "MgAl₂C₂ ends, before relaxing and in one cell of its face, in Al, C at 0.5 Å, Mg at 2.0 Å"], "other_endings": [], "bonding": "shortest distance across 2.41 Å (C–In, the film's atom first); contacts within 1.17 times their covalent radii and 0.7 Å of both atoms' shortest: C–In 2.5 per nm² at 2.41–2.42 Å, Al–As 2.5 per nm² at 2.50 Å, Al–In 2.5 per nm² at 2.99 Å", "structure": {"cell_A": [[0.0, 6.088, 0.0], [-12.914, 0.0, 0.0], [0.0, 0.0, 60.48]], "symbols": "In As In As In As In As In As In As In As In As In As In As In As In As In As In As In As In As In As In As In As In As In As In As In As In As In As In As In As In As In As In As In As In As In As Al C Mg C Al Al C Mg C Al Al C Mg C Al Al C Mg C Al Al C Mg C Al Al C Mg C Al Al C Mg C Al Al C Mg C Al Al C Mg C Al Al C Mg C Al Al C Mg C Al Al C Mg C Al Al C Mg C Al Al C Mg C Al Al C Mg C Al Al C Mg C Al Al C Mg C Al Al C Mg C Al Al C Mg C Al Al C Mg C Al Al C Mg C Al Al C Mg C Al Al C Mg C Al Al C Mg C Al Al C Mg C Al Al C Mg C Al Al C Mg C Al Al C Mg C Al Al C Mg C Al Al C Mg C Al Al C Mg C Al Al C Mg C Al", "substrate_atoms": 66, "positions_from_the_learned_potential_A": [[-8.61, 0.43, 8.16], [-6.45, 1.72, 7.43], [-6.45, 3.03, 9.74], [-8.6, 4.55, 9.86], [-8.61, 0.02, 12.01], [-6.45, 1.55, 11.96], [-6.46, 3.04, 14.13], [-8.61, 4.57, 14.13], [-4.3, 6.09, 16.28], [-6.46, 1.52, 16.28], [-6.46, 3.04, 18.44], [-4.3, 4.57, 18.44], [-8.61, 0.0, 20.59], [-6.46, 1.52, 20.59], [-6.46, 3.04, 22.74], [-8.61, 4.57, 22.74], [-8.61, 6.08, 24.89], [-6.45, 1.5, 24.87], [-6.46, 3.08, 26.94], [-8.57, 4.6, 27.12], [-8.45, 0.06, 29.27], [-6.45, 1.84, 29.22], [-4.3, 0.43, 8.16], [-2.15, 1.72, 7.43], [-2.14, 3.03, 9.74], [-4.3, 4.55, 9.86], [-4.3, 0.02, 12.01], [-2.15, 1.55, 11.96], [-2.15, 3.04, 14.13], [-4.3, 4.57, 14.13], [-0.0, 6.09, 16.28], [-2.15, 1.52, 16.28], [-2.15, 3.04, 18.44], [-0.0, 4.57, 18.44], [-4.3, 0.0, 20.59], [-2.15, 1.52, 20.59], [-2.15, 3.04, 22.74], [-4.3, 4.57, 22.74], [-4.3, 6.08, 24.89], [-2.17, 1.52, 24.9], [-2.24, 3.03, 27.04], [-4.34, 4.61, 27.12], [-4.45, 0.06, 29.27], [-2.15, 1.44, 29.14], [-12.91, 0.43, 8.16], [-10.76, 1.72, 7.43], [-10.75, 3.03, 9.74], [-12.91, 4.55, 9.86], [-12.91, 0.02, 12.01], [-10.76, 1.55, 11.96], [-10.76, 3.04, 14.13], [0.0, 4.57, 14.13], [-8.61, 6.09, 16.28], [-10.76, 1.52, 16.28], [-10.76, 3.04, 18.44], [-8.61, 4.57, 18.44], [0.0, 0.0, 20.59], [-10.76, 1.52, 20.59], [-10.76, 3.04, 22.74], [0.0, 4.57, 22.74], [-12.91, 0.03, 24.84], [-10.74, 1.52, 24.89], [-10.67, 3.03, 27.04], [-12.91, 4.37, 26.86], [-12.91, 0.12, 28.61], [-10.75, 1.44, 29.13], [-3.21, 2.23, 53.05], [-1.6, 1.18, 52.63], [-1.6, 3.38, 51.03], [-3.21, 2.55, 49.45], [-1.59, 1.49, 49.0], [-3.21, 2.57, 47.27], [-1.59, 1.5, 46.81], [-1.59, 3.57, 45.25], [-3.21, 2.6, 43.69], [-1.59, 1.53, 43.22], [-3.21, 2.57, 41.5], [-1.59, 1.5, 41.04], [-1.59, 3.57, 39.48], [-3.21, 2.6, 37.92], [-1.59, 1.53, 37.45], [-3.2, 2.61, 35.75], [-1.59, 1.55, 35.28], [-1.58, 3.71, 33.71], [-3.25, 2.89, 32.19], [-1.62, 1.89, 31.51], [-6.44, 2.23, 53.05], [-4.82, 1.18, 52.63], [-4.82, 3.38, 51.03], [-6.44, 2.55, 49.45], [-4.82, 1.49, 49.0], [-6.44, 2.57, 47.27], [-4.82, 1.5, 46.81], [-4.82, 3.57, 45.25], [-6.44, 2.6, 43.69], [-4.82, 1.53, 43.22], [-6.44, 2.57, 41.5], [-4.82, 1.5, 41.04], [-4.82, 3.57, 39.48], [-6.44, 2.6, 37.92], [-4.82, 1.53, 37.45], [-6.44, 2.62, 35.75], [-4.82, 1.55, 35.25], [-4.8, 3.62, 33.77], [-6.44, 2.92, 32.37], [-4.9, 1.99, 31.54], [-4.82, 5.28, 53.05], [-3.21, 4.23, 52.63], [-3.21, 0.33, 51.03], [-4.82, 5.6, 49.45], [-3.21, 4.53, 49.0], [-4.82, 5.61, 47.27], [-3.21, 4.54, 46.81], [-3.21, 0.53, 45.25], [-4.82, 5.64, 43.69], [-3.21, 4.58, 43.22], [-4.82, 5.61, 41.5], [-3.21, 4.54, 41.04], [-3.21, 0.53, 39.48], [-4.82, 5.64, 37.92], [-3.21, 4.58, 37.45], [-4.82, 5.66, 35.69], [-3.21, 4.57, 35.29], [-3.14, 0.87, 33.59], [-4.81, 5.95, 31.74], [-3.15, 4.84, 31.75], [-9.67, 2.23, 53.05], [-8.05, 1.18, 52.63], [-8.05, 3.38, 51.03], [-9.67, 2.55, 49.45], [-8.05, 1.49, 49.0], [-9.66, 2.57, 47.27], [-8.05, 1.5, 46.81], [-8.05, 3.57, 45.25], [-9.67, 2.6, 43.69], [-8.05, 1.53, 43.22], [-9.66, 2.57, 41.5], [-8.05, 1.5, 41.04], [-8.05, 3.57, 39.48], [-9.67, 2.6, 37.92], [-8.05, 1.53, 37.45], [-9.68, 2.61, 35.74], [-8.05, 1.55, 35.25], [-8.08, 3.62, 33.77], [-9.64, 2.88, 32.19], [-7.98, 1.98, 31.54], [-8.05, 5.28, 53.05], [-6.44, 4.23, 52.63], [-6.44, 0.33, 51.03], [-8.05, 5.6, 49.45], [-6.44, 4.53, 49.0], [-8.05, 5.61, 47.27], [-6.44, 4.54, 46.81], [-6.44, 0.53, 45.25], [-8.05, 5.64, 43.69], [-6.44, 4.58, 43.22], [-8.05, 5.61, 41.5], [-6.44, 4.54, 41.04], [-6.44, 0.53, 39.48], [-8.05, 5.64, 37.92], [-6.44, 4.58, 37.45], [-8.06, 5.66, 35.69], [-6.44, 4.59, 35.29], [-6.44, 0.91, 33.66], [-8.08, 5.95, 31.75], [-6.44, 4.83, 31.71], [-12.9, 2.23, 53.05], [-11.28, 1.18, 52.63], [-11.28, 3.38, 51.03], [-12.89, 2.55, 49.45], [-11.28, 1.49, 49.0], [-12.89, 2.57, 47.27], [-11.28, 1.5, 46.81], [-11.28, 3.57, 45.25], [-12.89, 2.6, 43.69], [-11.28, 1.53, 43.22], [-12.89, 2.57, 41.5], [-11.28, 1.5, 41.04], [-11.28, 3.57, 39.48], [-12.89, 2.6, 37.92], [-11.28, 1.53, 37.45], [-12.89, 2.61, 35.74], [-11.28, 1.55, 35.28], [-11.3, 3.71, 33.71], [-12.9, 2.88, 32.15], [-11.27, 1.89, 31.51], [-11.28, 5.28, 53.05], [-9.67, 4.23, 52.63], [-9.67, 0.33, 51.03], [-11.28, 5.6, 49.45], [-9.67, 4.53, 49.0], [-11.28, 5.61, 47.27], [-9.66, 4.54, 46.81], [-9.67, 0.53, 45.25], [-11.28, 5.64, 43.69], [-9.66, 4.58, 43.22], [-11.28, 5.61, 41.5], [-9.66, 4.54, 41.04], [-9.67, 0.53, 39.48], [-11.28, 5.64, 37.92], [-9.66, 4.58, 37.45], [-11.28, 5.66, 35.68], [-9.66, 4.57, 35.29], [-9.74, 0.87, 33.59], [-11.29, 5.93, 32.21], [-9.73, 4.84, 31.75], [-1.6, 5.28, 53.05], [-12.9, 4.23, 52.63], [-12.89, 0.33, 51.03], [-1.59, 5.6, 49.45], [-12.89, 4.53, 49.0], [-1.59, 5.61, 47.27], [-12.89, 4.54, 46.81], [-12.89, 0.53, 45.25], [-1.59, 5.64, 43.69], [-12.89, 4.58, 43.22], [-1.59, 5.61, 41.5], [-12.89, 4.54, 41.04], [-12.89, 0.53, 39.48], [-1.59, 5.64, 37.92], [-12.89, 4.58, 37.45], [-1.59, 5.66, 35.68], [-12.9, 4.57, 35.31], [-12.9, 0.84, 33.59], [-1.59, 5.94, 32.21], [-12.9, 4.87, 31.77]], "relaxed_positions_A": [[-8.61, 0.43, 8.16], [-6.45, 1.72, 7.43], [-6.45, 3.03, 9.74], [-8.6, 4.55, 9.86], [-8.61, 0.02, 12.01], [-6.45, 1.55, 11.96], [-6.46, 3.04, 14.13], [-8.61, 4.57, 14.13], [-4.3, 6.09, 16.28], [-6.46, 1.52, 16.28], [-6.46, 3.04, 18.44], [-4.3, 4.57, 18.44], [-8.61, 0.0, 20.59], [-6.46, 1.52, 20.59], [-6.46, 3.04, 22.74], [-8.61, 4.57, 22.74], [-8.62, 6.09, 24.9], [-6.45, 1.5, 24.85], [-6.45, 3.1, 26.92], [-8.57, 4.63, 27.11], [-8.43, 0.07, 29.29], [-6.45, 1.85, 29.18], [-4.3, 0.43, 8.16], [-2.15, 1.72, 7.43], [-2.14, 3.03, 9.74], [-4.3, 4.55, 9.86], [-4.3, 0.02, 12.01], [-2.15, 1.55, 11.96], [-2.15, 3.04, 14.13], [-4.3, 4.57, 14.13], [0.0, 6.09, 16.28], [-2.15, 1.52, 16.28], [-2.15, 3.04, 18.44], [0.0, 4.57, 18.44], [-4.3, 0.0, 20.59], [-2.15, 1.52, 20.59], [-2.15, 3.04, 22.74], [-4.3, 4.57, 22.74], [-4.29, 6.09, 24.9], [-2.16, 1.53, 24.89], [-2.25, 3.02, 27.06], [-4.33, 4.63, 27.11], [-4.47, 0.08, 29.29], [-2.15, 1.45, 29.14], [-12.91, 0.43, 8.16], [-10.76, 1.72, 7.43], [-10.75, 3.03, 9.74], [-12.91, 4.55, 9.86], [-12.91, 0.02, 12.01], [-10.76, 1.55, 11.96], [-10.76, 3.04, 14.13], [0.0, 4.57, 14.13], [-8.61, 6.09, 16.28], [-10.76, 1.52, 16.28], [-10.76, 3.04, 18.44], [-8.61, 4.57, 18.44], [0.0, 0.0, 20.59], [-10.76, 1.52, 20.59], [-10.76, 3.04, 22.74], [0.0, 4.57, 22.74], [-12.91, 0.02, 24.87], [-10.75, 1.53, 24.89], [-10.66, 3.02, 27.06], [-12.91, 4.37, 26.88], [-12.91, 0.1, 28.66], [-10.75, 1.44, 29.14], [-3.21, 2.23, 53.08], [-1.6, 1.17, 52.65], [-1.6, 3.37, 51.05], [-3.21, 2.54, 49.48], [-1.6, 1.48, 49.03], [-3.21, 2.56, 47.3], [-1.6, 1.49, 46.84], [-1.6, 3.56, 45.27], [-3.21, 2.59, 43.71], [-1.6, 1.52, 43.25], [-3.21, 2.56, 41.53], [-1.6, 1.49, 41.07], [-1.6, 3.56, 39.5], [-3.21, 2.59, 37.94], [-1.6, 1.52, 37.48], [-3.2, 2.6, 35.78], [-1.6, 1.54, 35.3], [-1.58, 3.71, 33.74], [-3.25, 2.89, 32.22], [-1.61, 1.9, 31.54], [-6.44, 2.23, 53.08], [-4.83, 1.17, 52.65], [-4.83, 3.37, 51.05], [-6.44, 2.54, 49.48], [-4.83, 1.48, 49.03], [-6.44, 2.56, 47.3], [-4.83, 1.49, 46.84], [-4.83, 3.56, 45.27], [-6.44, 2.59, 43.71], [-4.83, 1.52, 43.25], [-6.44, 2.56, 41.53], [-4.83, 1.49, 41.07], [-4.83, 3.56, 39.5], [-6.44, 2.59, 37.94], [-4.83, 1.52, 37.48], [-6.44, 2.61, 35.78], [-4.82, 1.54, 35.26], [-4.81, 3.61, 33.8], [-6.44, 2.91, 32.36], [-4.88, 1.99, 31.55], [-4.83, 5.27, 53.08], [-3.21, 4.22, 52.65], [-3.21, 0.33, 51.05], [-4.83, 5.59, 49.48], [-3.21, 4.52, 49.03], [-4.83, 5.6, 47.3], [-3.21, 4.53, 46.84], [-3.21, 0.52, 45.27], [-4.83, 5.63, 43.71], [-3.21, 4.57, 43.25], [-4.83, 5.6, 41.53], [-3.21, 4.53, 41.07], [-3.21, 0.52, 39.5], [-4.83, 5.63, 37.94], [-3.21, 4.57, 37.48], [-4.82, 5.65, 35.72], [-3.22, 4.56, 35.31], [-3.11, 0.87, 33.63], [-4.81, 5.95, 31.67], [-3.15, 4.84, 31.76], [-9.67, 2.23, 53.08], [-8.06, 1.17, 52.65], [-8.06, 3.37, 51.05], [-9.67, 2.54, 49.48], [-8.06, 1.48, 49.03], [-9.67, 2.56, 47.3], [-8.05, 1.49, 46.84], [-8.06, 3.56, 45.27], [-9.67, 2.59, 43.71], [-8.05, 1.52, 43.25], [-9.67, 2.56, 41.53], [-8.05, 1.49, 41.07], [-8.06, 3.56, 39.5], [-9.67, 2.59, 37.94], [-8.05, 1.52, 37.48], [-9.68, 2.6, 35.78], [-8.06, 1.54, 35.26], [-8.07, 3.61, 33.8], [-9.64, 2.88, 32.22], [-8.0, 1.98, 31.55], [-8.06, 5.27, 53.08], [-6.44, 4.22, 52.65], [-6.44, 0.33, 51.05], [-8.06, 5.59, 49.48], [-6.44, 4.52, 49.03], [-8.05, 5.6, 47.3], [-6.44, 4.53, 46.84], [-6.44, 0.52, 45.27], [-8.06, 5.63, 43.71], [-6.44, 4.57, 43.25], [-8.05, 5.6, 41.53], [-6.44, 4.53, 41.07], [-6.44, 0.52, 39.5], [-8.06, 5.63, 37.94], [-6.44, 4.57, 37.48], [-8.06, 5.65, 35.72], [-6.44, 4.58, 35.3], [-6.44, 0.9, 33.7], [-8.08, 5.94, 31.67], [-6.44, 4.81, 31.67], [-12.9, 2.23, 53.08], [-11.29, 1.17, 52.65], [-11.28, 3.37, 51.05], [-12.9, 2.54, 49.48], [-11.28, 1.48, 49.03], [-12.9, 2.56, 47.3], [-11.28, 1.49, 46.84], [-11.28, 3.56, 45.27], [-12.9, 2.59, 43.71], [-11.28, 1.52, 43.25], [-12.9, 2.56, 41.53], [-11.28, 1.49, 41.07], [-11.28, 3.56, 39.5], [-12.9, 2.59, 37.94], [-11.28, 1.52, 37.48], [-12.9, 2.6, 35.77], [-11.28, 1.54, 35.3], [-11.3, 3.71, 33.74], [-12.9, 2.89, 32.18], [-11.27, 1.9, 31.54], [-11.29, 5.27, 53.08], [-9.67, 4.22, 52.65], [-9.67, 0.33, 51.05], [-11.28, 5.59, 49.48], [-9.67, 4.52, 49.03], [-11.28, 5.6, 47.3], [-9.67, 4.53, 46.84], [-9.67, 0.52, 45.27], [-11.28, 5.63, 43.71], [-9.67, 4.57, 43.25], [-11.28, 5.6, 41.53], [-9.67, 4.53, 41.07], [-9.67, 0.52, 39.5], [-11.28, 5.63, 37.94], [-9.67, 4.57, 37.48], [-11.29, 5.64, 35.72], [-9.66, 4.56, 35.31], [-9.77, 0.87, 33.63], [-11.29, 5.94, 32.21], [-9.73, 4.84, 31.76], [-1.6, 5.27, 53.08], [-12.9, 4.22, 52.65], [-12.9, 0.33, 51.05], [-1.6, 5.59, 49.48], [-12.9, 4.52, 49.03], [-1.6, 5.6, 47.3], [-12.9, 4.53, 46.84], [-12.9, 0.52, 45.27], [-1.6, 5.63, 43.71], [-12.9, 4.57, 43.25], [-1.6, 5.6, 41.53], [-12.9, 4.53, 41.07], [-12.9, 0.52, 39.5], [-1.6, 5.63, 37.94], [-12.9, 4.57, 37.48], [-1.59, 5.64, 35.72], [-12.9, 4.55, 35.33], [-12.9, 0.83, 33.62], [-1.59, 5.94, 32.21], [-12.9, 4.87, 31.8]], "largest_force_eV_per_A": 0.03}, "notes_on_the_results": {"warnings": ["r²SCAN all but closes InAs's gap, so its edges are less sure.", "In r²SCAN's narrower gaps the two crystals' bands overlap, so charge that passes between them may make the offsets too small."]}, "run_times": ["structure search with the learned potential PET-MAD and D3 (226 atoms): 471 s on 16 vCPUs (AMD EPYC).", "r²SCAN+rVV10 potentials and edges of a bulk crystal in our DFT code, 2 runs (2 to 5 atoms): 4 s each on 16 vCPUs (AMD EPYC).", "HSE06 band edges of a bulk crystal in our DFT code, 2 runs (2 to 5 atoms): 6 s each on 16 vCPUs (AMD EPYC).", "r²SCAN+rVV10 relaxation of a slab in our DFT code, 3 runs (66 to 226 atoms): 69 to 2,270 s each on 16 vCPUs (AMD EPYC, Intel Xeon).", "r²SCAN+rVV10 single point of a slab in our DFT code, 3 runs (66 to 226 atoms): 53 to 466 s each on 16 vCPUs (AMD EPYC, Intel Xeon)."]}